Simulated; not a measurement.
{"material": "Cc BiScO₃(010) on P31c Si₃N₄(10-10)", "family": "junctions of semiconductors and insulators", "design": {"substrate": "Si3N4 P31c", "film": "BiScO3", "fit": 1}, "method": "One abrupt interface between two stoichiometric slabs in vacuum, at 0 K, with the film strained to the substrate. Indices are on the axes of each space group's standard setting. Each crystal was relaxed beforehand in r²SCAN+rVV10 in VASP. The learned potential PET-MAD ranked its faces and endings, and with D3 chose the arrangement, and but for magnetic metals and some other magnets set the film's thinning and inner displacements and each slab's far face, which DFT holds as they are. r²SCAN+rVV10 in our DFT code (PAW, 480 eV, dipole correction) relaxed up to 6 Å on each side of the interface, and the same atoms of each slab alone, for up to three pairs of endings. The values are those of the pair with the highest work of separation less the cost of its two cuts, which is the potential's less what the bare slabs gain in DFT. Band edges are those of the unstrained bulk crystals in HSE06, plus any spin–orbit shift from r²SCAN in VASP, lined up by the atoms' potentials in each slab's middle, and followed to the interface along any field there.", "check_against_measurements": {"summary": "The valence offsets were compared with published measurements on 103 pairs, whatever face was measured, and the conduction offsets on 40, many of them derived from measured gaps. They were 0.91 and 0.93 eV off (root mean square). Half of the valence offsets were within 0.38 eV, but 19 missed by over 1 eV, and the worst by 3.9 eV. Sorted afterwards, those with a face that is said to be made neutral by a partly filled plane, or with a warning of a field, did no better than predicting no change, and those with a gap of over 6 eV were about 1.2 eV off. The work and the dipole are unchecked. About a fifth of the library was added after this comparison: most of its magnets, ordered alloys and semimetals, every crystal of over 24 atoms, and those with Pr, Nd or a noble gas.", "properties": {"valence offset": {"bar": "missed, with a mean error in a change of 0.92 eV, against a bar of 0.35 and 1.76 for predicting no change", "least_change_taken_as_resolved": "0.95 eV"}, "conduction offset": {"bar": "missed, with a mean error in a change of 0.70 eV, against a bar of 0.35 and 1.42 for predicting no change", "least_change_taken_as_resolved": "0.95 eV"}}}, "warnings": ["Only those faces of Si₃N₄ that have small cells were tried, so it may have one of lower energy.", "Nothing tests how far the two crystals would react in time, or whether this interface could be grown. Other faces, endings or oxygen contents can give very different values."], "caution": "Some of these results are doubtful; see the notes after them.", "substrate": {"formula": "Si3N4", "space_group": "P31c", "lattice_lengths_A": [7.744, 7.744, 5.614], "face": "(10-10)", "cells_in_the_ending": 1, "outer_planes_before_relaxing": "N₂, Si₂N at 0.5 Å, Si at 1.1 Å, Si at 1.7 Å (the cut goes through a plane of N₄, and leaves it partly filled, with N₂)", "on_the_relaxed_bare_face": "each element's outermost atom lies at a depth of 0.0 Å for N and 0.7 Å for Si", "hse06_gap_eV": 6.14, "r2scan_rvv10_gap_without_spin_orbit_coupling_eV": 5.31, "spin_orbit_coupling_included": false, "bare_ionisation_energy_eV": 8.44, "bare_electron_affinity_eV": 2.29}, "film": {"formula": "BiScO3", "space_group": "Cc", "lattice_lengths_A": [9.855, 5.791, 10.05], "face": "(010)", "cells_in_the_ending": 1, "outer_planes_before_relaxing": "O₄, Bi₂O₂ at 0.9 Å, Sc₄ at 1.3 Å, Bi₂O₂ at 1.7 Å", "on_the_relaxed_bare_face": "each element's outermost atom lies at a depth of 0.0 Å for Bi, 0.4 Å for O and 1.9 Å for Sc", "note": "The lattice lengths are the unstrained crystal's, and the bare levels the strained film's.", "hse06_gap_eV": 3.59, "r2scan_rvv10_gap_without_spin_orbit_coupling_eV": 3.1, "spin_orbit_coupling_included": true, "bare_ionisation_energy_eV": 6.42, "bare_electron_affinity_eV": 2.84}, "fit": "1 cell of BiScO₃(010) on 2 of Si₃N₄(10-10), with [001] along [1-213], in 86.9 Å² and 308 atoms; the film is strained by −2.8% and −4.8% in the plane and +3.1% along its normal", "values": {"valence_offset_eV": -0.28, "conduction_offset_eV": -2.84, "work_of_separation_J_per_m2": 3.24, "shortest_distance_across_A": 1.63, "interface_dipole_eV": -2.29, "alignment": "staggered (type II), with the lower conduction edge in BiScO₃ and the higher valence edge in Si₃N₄"}, "standard_errors": {}, "definitions": {"valence_offset_eV": "The film's valence edge less the substrate's.", "conduction_offset_eV": "The film's conduction edge less the substrate's.", "work_of_separation_J_per_m2": "The energy to part the interface into two relaxed slabs, with the film still strained.", "shortest_distance_across_A": "The shortest distance between an atom of the substrate and one of the film.", "interface_dipole_eV": "How far joining raises the film's levels against the substrate's, from where a common vacuum level puts them."}, "search": ["the learned potential PET-MAD, with D3's dispersion, relaxed 64 placings of 2 pairs of endings, and has a work of separation of 3.20 J/m² for this one", "Si₃N₄ ends, before relaxing and in one cell of its face, in N₂, Si₂N at 0.5 Å, Si at 1.1 Å, Si at 1.7 Å (the cut goes through a plane of N₄, and leaves it partly filled, with N₂)", "BiScO₃ ends, before relaxing and in one cell of its face, in O₄, Bi₂O₂ at 0.9 Å, Sc₄ at 1.3 Å, Bi₂O₂ at 1.7 Å"], "other_endings": ["in the same DFT with Si₃N₄ ending in Si, SiN at 0.7 Å, N₄ at 1.2 Å, Si at 1.7 Å (the cut goes through a plane of Si₂, and leaves it partly filled, with Si), which ranks 0.37 J/m² behind: valence offset −1.07 eV, conduction offset −3.63 eV, dipole −1.31 eV and work of separation 2.65 J/m², with a bare ionisation energy of 6.66 eV for Si₃N₄ and O–Si nearest across (its joined cell's furthest atom, of Bi, moved 2.20 Å; less sure, for states deep in a bare slab's gap, a rearranged joined cell, a rearranged bare slab and the start of a reaction or of mixing)"], "bonding": "shortest distance across 1.63 Å (O–Si, the film's atom first); contacts within 1.17 times their covalent radii and 0.7 Å of both atoms' shortest: O–Si 6.9 per nm² at 1.63–1.71 Å, Sc–N 5.8 per nm² at 2.09–2.72 Å, Bi–N 5.8 per nm² at 2.15–2.46 Å", "structure": {"cell_A": [[5.614, 7.744, 0.0], [-5.614, 7.744, 0.0], [0.0, 0.0, 56.0]], "symbols": "N N N Si Si Si Si N N N N N Si Si Si Si N N N N N Si Si Si Si N N N N N N Si Si Si Si N N N N N Si Si Si Si N N N N N Si Si Si Si N N N N N N Si Si Si Si N N N N N Si Si Si Si N N N N N Si Si Si Si N N N N N N Si Si Si Si N N N N N Si Si Si Si N N N N N Si Si Si Si N N N N N N Si Si Si Si N N N N N Si Si Si Si N N N N N Si Si Si Si N N N N N N Si Si Si Si N N N N N Si Si Si Si N N N N N Si Si Si Si N N N O O O O O O Bi Bi Sc Sc Sc Sc Bi Bi O O O O O O O O O O O O Bi Bi Sc Sc Sc Sc Bi Bi O O O O O O O O O O O O Bi Bi Sc Sc Sc Sc Bi Bi O O O O O O O O O O O O Bi Bi Sc Sc Sc Sc Bi Bi O O O O O O O O O O O O Bi Bi Sc Sc Sc Sc Bi Bi O O O O O O O O O O O O Bi Bi Sc Sc Sc Sc Bi Bi O O O O O O O O O O O O Bi Bi Sc Sc Sc Sc Bi Bi O O O O O O", "substrate_atoms": 168, "positions_from_the_learned_potential_A": [[2.78, 3.97, 7.99], [0.84, 6.24, 7.41], [-4.1, 9.03, 7.59], [0.68, 7.75, 8.1], [1.84, 5.33, 8.29], [1.75, 2.57, 8.6], [-1.45, 11.32, 9.26], [0.14, 2.8, 9.5], [-2.6, 10.15, 9.8], [-0.17, 7.74, 9.64], [1.54, 5.55, 9.96], [-1.34, 12.81, 10.16], [-0.02, 13.92, 10.42], [-0.03, 9.18, 10.69], [2.8, 5.23, 11.08], [-2.83, 9.98, 11.45], [-4.17, 8.93, 11.66], [-1.27, 9.4, 11.95], [2.49, 3.85, 12.05], [0.18, 6.54, 12.11], [2.99, 6.52, 12.2], [1.59, 7.45, 12.56], [4.45, 6.43, 13.15], [-1.17, 9.37, 13.69], [2.81, 4.09, 13.72], [-1.28, 12.64, 13.96], [-2.59, 10.2, 14.25], [1.64, 7.74, 14.27], [4.45, 7.74, 14.27], [0.22, 2.45, 14.29], [1.53, 4.9, 14.57], [-0.0, 11.84, 14.82], [-3.97, 9.37, 14.85], [1.64, 6.43, 15.39], [4.45, 7.43, 15.97], [0.22, 6.5, 16.38], [3.02, 6.54, 16.4], [-0.32, 11.62, 16.5], [-4.08, 9.43, 16.58], [-1.28, 8.9, 16.88], [-0.0, 10.05, 17.16], [-0.0, 12.97, 17.54], [-2.81, 9.09, 17.7], [2.81, 6.17, 18.09], [1.53, 5.03, 18.36], [-1.28, 13.3, 18.66], [2.49, 7.74, 18.74], [0.22, 2.66, 18.84], [-2.59, 10.37, 18.86], [1.64, 3.56, 19.28], [-1.17, 10.3, 19.85], [-1.17, 13.24, 20.4], [-2.81, 7.97, 20.43], [-1.28, 8.77, 20.67], [3.02, 6.32, 20.95], [1.64, 3.87, 20.98], [-1.16, 11.62, 20.98], [0.22, 6.32, 21.0], [-4.08, 8.77, 21.28], [-0.0, 7.97, 21.52], [1.64, 5.5, 21.55], [1.63, 2.56, 22.07], [-1.16, 11.33, 22.68], [0.19, 2.63, 23.04], [-2.6, 10.45, 23.05], [-0.3, 7.73, 23.22], [1.56, 5.53, 23.29], [-1.22, 12.8, 23.61], [0.05, 13.95, 23.88], [-0.05, 9.07, 24.29], [2.85, 5.25, 24.42], [-2.81, 10.08, 24.69], [-4.07, 8.94, 24.92], [-1.44, 9.27, 25.33], [2.63, 3.87, 25.49], [0.3, 6.45, 25.55], [3.06, 6.59, 25.48], [1.66, 7.44, 26.05], [4.52, 6.58, 26.52], [-1.86, 8.96, 27.02], [-2.46, 11.76, 27.11], [-1.35, 12.99, 27.54], [-1.59, 10.43, 27.77], [-3.43, 8.21, 27.48], [-2.83, 3.97, 7.99], [0.84, 13.99, 7.41], [1.52, 9.03, 7.59], [-4.94, 7.75, 8.1], [-3.77, 5.33, 8.29], [1.75, 10.31, 8.6], [-1.45, 3.57, 9.26], [0.14, 10.54, 9.5], [3.02, 10.15, 9.8], [5.45, 7.74, 9.64], [1.54, 13.3, 9.96], [-1.34, 5.07, 10.16], [-0.02, 6.18, 10.42], [-0.03, 1.43, 10.69], [-2.82, 5.23, 11.08], [2.79, 9.98, 11.45], [1.44, 8.93, 11.66], [4.35, 9.4, 11.95], [2.49, 11.59, 12.05], [0.18, 14.29, 12.11], [-2.62, 6.52, 12.2], [-4.03, 7.45, 12.56], [-1.17, 6.43, 13.15], [-1.17, 1.63, 13.69], [-2.81, 4.09, 13.72], [-1.28, 4.9, 13.96], [3.02, 10.2, 14.25], [-3.97, 7.74, 14.27], [-1.16, 7.74, 14.27], [0.22, 10.2, 14.29], [1.53, 12.64, 14.57], [-0.0, 4.09, 14.82], [1.64, 9.37, 14.85], [-3.97, 6.43, 15.39], [-1.17, 7.43, 15.97], [0.22, 14.24, 16.38], [-2.59, 6.54, 16.4], [-0.32, 3.87, 16.5], [1.53, 9.43, 16.58], [4.34, 8.9, 16.88], [-0.0, 2.3, 17.16], [-0.0, 5.22, 17.54], [2.81, 9.09, 17.7], [-2.81, 6.17, 18.09], [1.53, 12.77, 18.36], [-1.28, 5.56, 18.66], [-3.12, 7.74, 18.74], [0.22, 10.41, 18.84], [3.02, 10.37, 18.86], [1.64, 11.3, 19.28], [-1.17, 2.56, 19.85], [-1.17, 5.5, 20.4], [2.81, 7.97, 20.43], [4.34, 8.77, 20.67], [-2.59, 6.32, 20.95], [1.64, 11.62, 20.98], [-1.16, 3.87, 20.98], [0.22, 14.07, 21.0], [1.53, 8.77, 21.28], [-0.0, 0.22, 21.52], [-3.97, 5.5, 21.55], [1.62, 10.3, 22.11], [-1.18, 3.57, 22.67], [0.2, 10.37, 23.12], [3.02, 10.39, 23.11], [5.27, 7.75, 23.2], [1.56, 13.32, 23.28], [-1.26, 5.04, 23.59], [0.04, 6.15, 23.86], [-0.01, 1.38, 24.21], [-2.78, 5.25, 24.41], [2.78, 10.05, 24.81], [1.49, 8.93, 25.13], [-1.22, 1.84, 25.37], [2.5, 11.64, 25.43], [0.33, 14.32, 25.56], [-2.5, 6.54, 25.51], [-3.86, 7.53, 25.94], [-1.09, 6.31, 26.52], [-1.14, 1.72, 27.12], [-2.8, 4.04, 27.1], [-1.4, 5.01, 27.56], [3.03, 10.19, 27.59], [4.61, 7.86, 27.61], [-4.11, 8.68, 48.59], [-1.27, 4.51, 48.41], [-1.35, 7.64, 48.2], [2.14, 3.96, 48.19], [0.13, 10.16, 47.87], [-0.06, 13.79, 47.62], [-2.65, 9.8, 47.71], [-2.4, 5.98, 47.57], [0.25, 11.9, 47.0], [-5.26, 8.0, 47.18], [0.14, 8.32, 47.07], [0.39, 4.31, 47.33], [3.3, 5.98, 46.94], [3.17, 10.05, 46.79], [0.88, 6.36, 46.82], [-0.12, 2.39, 46.72], [1.81, 11.76, 45.84], [4.08, 8.01, 46.3], [-1.36, 12.01, 45.85], [1.65, 8.87, 45.68], [-1.32, 5.17, 45.72], [-4.04, 8.34, 45.58], [1.27, 4.13, 45.29], [-0.92, 8.07, 45.37], [2.83, 6.27, 44.72], [3.72, 10.18, 44.64], [0.28, 6.23, 44.7], [0.38, 2.29, 44.55], [3.03, 8.21, 44.24], [-2.58, 4.35, 44.21], [3.03, 4.3, 44.17], [-2.53, 8.15, 44.16], [0.31, 10.03, 43.88], [0.15, 13.99, 43.78], [-2.11, 10.11, 43.75], [-3.14, 6.24, 43.71], [4.58, 7.88, 42.9], [1.56, 11.54, 42.87], [1.52, 8.45, 42.88], [-1.11, 12.56, 42.83], [-3.91, 8.68, 42.58], [-1.29, 4.58, 42.53], [-1.25, 7.67, 42.54], [1.78, 4.0, 42.51], [-0.28, 10.1, 41.65], [0.77, 13.97, 41.65], [-2.65, 10.13, 41.58], [-2.47, 6.17, 41.56], [0.24, 12.03, 41.23], [0.24, 0.42, 41.22], [0.24, 8.17, 41.21], [0.24, 4.29, 41.2], [3.15, 6.17, 40.87], [2.96, 10.14, 40.85], [0.77, 6.23, 40.78], [-0.27, 2.36, 40.78], [1.78, 11.75, 39.91], [4.37, 7.67, 39.88], [-1.29, 12.32, 39.89], [1.7, 8.69, 39.84], [-1.1, 4.81, 39.59], [-4.1, 8.45, 39.55], [1.56, 3.8, 39.56], [-1.03, 7.88, 39.53], [2.53, 6.23, 38.66], [3.58, 10.1, 38.66], [0.15, 6.26, 38.59], [0.34, 2.3, 38.58], [3.05, 8.16, 38.24], [-2.57, 4.3, 38.23], [3.05, 4.3, 38.22], [-2.56, 8.16, 38.22], [0.34, 10.04, 37.88], [0.15, 14.01, 37.87], [-2.04, 10.1, 37.79], [-3.08, 6.23, 37.79], [4.58, 7.88, 36.93], [1.56, 11.54, 36.9], [1.52, 8.45, 36.91], [-1.11, 12.56, 36.86], [-3.91, 8.68, 36.61], [-1.29, 4.58, 36.56], [-1.25, 7.67, 36.57], [1.78, 4.0, 36.54], [-0.28, 10.1, 35.68], [0.77, 13.97, 35.68], [-2.65, 10.13, 35.61], [-2.47, 6.17, 35.6], [0.24, 12.03, 35.26], [0.24, 0.42, 35.25], [0.24, 8.17, 35.24], [0.24, 4.29, 35.23], [3.15, 6.17, 34.9], [2.96, 10.14, 34.88], [0.77, 6.23, 34.81], [-0.27, 2.36, 34.81], [1.78, 11.75, 33.94], [4.37, 7.67, 33.91], [-1.29, 12.32, 33.93], [1.7, 8.69, 33.88], [-1.08, 4.78, 33.58], [-3.98, 8.51, 33.71], [1.6, 3.79, 33.67], [-0.96, 7.88, 33.5], [2.55, 6.23, 32.65], [3.45, 10.14, 32.62], [0.22, 6.24, 32.6], [0.39, 2.31, 32.57], [3.12, 8.15, 32.31], [-2.59, 4.35, 32.33], [2.97, 4.29, 32.28], [-2.59, 8.15, 32.32], [0.32, 10.03, 32.05], [0.33, 13.84, 31.77], [-1.96, 10.11, 32.04], [-3.13, 6.26, 31.93], [4.29, 8.37, 30.54], [1.16, 11.92, 31.21], [1.51, 8.4, 31.02], [-1.61, 12.35, 30.44], [-4.16, 8.58, 30.91], [-1.6, 4.32, 30.41], [-1.5, 7.97, 30.37], [1.34, 3.76, 30.94], [-0.0, 10.1, 29.82], [0.48, 14.01, 29.67], [-2.59, 10.11, 29.9], [-2.61, 6.18, 29.35], [-0.08, 11.97, 29.01], [-5.23, 8.27, 29.17], [0.25, 8.07, 29.31], [0.2, 4.3, 29.23], [2.93, 6.28, 29.15], [3.04, 10.08, 29.78], [0.58, 6.18, 29.71], [-0.17, 2.39, 28.35], [1.65, 12.36, 28.05], [1.7, 7.6, 27.66], [1.91, 4.39, 28.15], [-0.89, 7.73, 27.51]], "relaxed_positions_A": [[2.78, 3.97, 7.99], [0.84, 6.24, 7.41], [-4.1, 9.03, 7.59], [0.68, 7.75, 8.1], [1.84, 5.33, 8.29], [1.75, 2.57, 8.6], [-1.45, 11.32, 9.26], [0.14, 2.8, 9.5], [-2.6, 10.15, 9.8], [-0.17, 7.74, 9.64], [1.54, 5.55, 9.96], [-1.34, 12.81, 10.16], [-0.02, 13.92, 10.42], [-0.03, 9.18, 10.69], [2.8, 5.23, 11.08], [-2.83, 9.98, 11.45], [-4.17, 8.93, 11.66], [-1.27, 9.4, 11.95], [2.49, 3.85, 12.05], [0.18, 6.54, 12.11], [2.99, 6.52, 12.2], [1.59, 7.45, 12.56], [4.45, 6.43, 13.15], [-1.17, 9.37, 13.69], [2.81, 4.09, 13.72], [-1.28, 12.64, 13.96], [-2.59, 10.2, 14.25], [1.64, 7.74, 14.27], [4.45, 7.74, 14.27], [0.22, 2.45, 14.29], [1.53, 4.9, 14.57], [-0.0, 11.84, 14.82], [-3.97, 9.37, 14.85], [1.64, 6.43, 15.39], [4.45, 7.43, 15.97], [0.22, 6.5, 16.38], [3.02, 6.54, 16.4], [-0.32, 11.62, 16.5], [-4.08, 9.43, 16.58], [-1.28, 8.9, 16.88], [-0.0, 10.05, 17.16], [-0.0, 12.97, 17.54], [-2.81, 9.09, 17.7], [2.81, 6.17, 18.09], [1.53, 5.03, 18.36], [-1.28, 13.3, 18.66], [2.49, 7.74, 18.74], [0.22, 2.66, 18.84], [-2.59, 10.37, 18.86], [1.64, 3.56, 19.28], [-1.17, 10.3, 19.85], [-1.17, 13.24, 20.4], [-2.81, 7.97, 20.43], [-1.28, 8.77, 20.67], [3.02, 6.32, 20.95], [1.64, 3.87, 20.98], [-1.16, 11.62, 20.98], [0.22, 6.32, 21.0], [-4.08, 8.77, 21.28], [-0.0, 7.97, 21.52], [1.64, 5.5, 21.55], [1.64, 2.56, 22.07], [-1.15, 11.32, 22.68], [0.22, 2.63, 23.05], [-2.59, 10.45, 23.07], [-0.27, 7.73, 23.23], [1.57, 5.54, 23.29], [-1.23, 12.79, 23.6], [0.04, 13.93, 23.88], [-0.03, 9.07, 24.3], [2.86, 5.28, 24.43], [-2.83, 10.08, 24.72], [-4.1, 8.95, 25.01], [-1.42, 9.29, 25.35], [2.62, 3.89, 25.48], [0.31, 6.45, 25.56], [3.09, 6.62, 25.51], [1.68, 7.45, 26.06], [4.52, 6.59, 26.54], [-1.88, 8.95, 27.01], [-2.52, 11.79, 27.12], [-1.38, 13.0, 27.56], [-1.74, 10.42, 27.77], [-3.39, 8.05, 27.52], [-2.83, 3.97, 7.99], [0.84, 13.99, 7.41], [1.52, 9.03, 7.59], [-4.94, 7.75, 8.1], [-3.77, 5.33, 8.29], [1.75, 10.31, 8.6], [-1.45, 3.57, 9.26], [0.14, 10.54, 9.5], [3.02, 10.15, 9.8], [5.45, 7.74, 9.64], [1.54, 13.3, 9.96], [-1.34, 5.07, 10.16], [-0.02, 6.18, 10.42], [-0.03, 1.43, 10.69], [-2.82, 5.23, 11.08], [2.79, 9.98, 11.45], [1.44, 8.93, 11.66], [4.35, 9.4, 11.95], [2.49, 11.59, 12.05], [0.18, 14.29, 12.11], [-2.62, 6.52, 12.2], [-4.03, 7.45, 12.56], [-1.17, 6.43, 13.15], [-1.17, 1.63, 13.69], [-2.81, 4.09, 13.72], [-1.28, 4.9, 13.96], [3.02, 10.2, 14.25], [-3.97, 7.74, 14.27], [-1.16, 7.74, 14.27], [0.22, 10.2, 14.29], [1.53, 12.64, 14.57], [-0.0, 4.09, 14.82], [1.64, 9.37, 14.85], [-3.97, 6.43, 15.39], [-1.17, 7.43, 15.97], [0.22, 14.24, 16.38], [-2.59, 6.54, 16.4], [-0.32, 3.87, 16.5], [1.53, 9.43, 16.58], [4.34, 8.9, 16.88], [-0.0, 2.3, 17.16], [-0.0, 5.22, 17.54], [2.81, 9.09, 17.7], [-2.81, 6.17, 18.09], [1.53, 12.77, 18.36], [-1.28, 5.56, 18.66], [-3.12, 7.74, 18.74], [0.22, 10.41, 18.84], [3.02, 10.37, 18.86], [1.64, 11.3, 19.28], [-1.17, 2.56, 19.85], [-1.17, 5.5, 20.4], [2.81, 7.97, 20.43], [4.34, 8.77, 20.67], [-2.59, 6.32, 20.95], [1.64, 11.62, 20.98], [-1.16, 3.87, 20.98], [0.22, 14.07, 21.0], [1.53, 8.77, 21.28], [-0.0, 0.22, 21.52], [-3.97, 5.5, 21.55], [1.63, 10.3, 22.11], [-1.17, 3.55, 22.67], [0.2, 10.36, 23.13], [3.02, 10.41, 23.13], [5.3, 7.75, 23.22], [1.56, 13.31, 23.28], [-1.24, 5.02, 23.58], [0.05, 6.15, 23.86], [-0.01, 1.38, 24.22], [-2.76, 5.25, 24.38], [2.8, 10.07, 24.83], [1.5, 8.94, 25.15], [-1.21, 1.83, 25.37], [2.51, 11.67, 25.44], [0.32, 14.28, 25.57], [-2.49, 6.55, 25.48], [-3.88, 7.49, 25.95], [-1.09, 6.37, 26.51], [-1.06, 1.74, 27.11], [-2.79, 4.06, 27.12], [-1.46, 5.12, 27.6], [3.13, 10.23, 27.63], [4.62, 7.88, 27.6], [-4.19, 8.68, 48.62], [-1.35, 4.51, 48.44], [-1.43, 7.64, 48.23], [2.07, 3.96, 48.22], [0.06, 10.15, 47.89], [-0.13, 13.79, 47.65], [-2.73, 9.8, 47.74], [-2.48, 5.98, 47.6], [0.18, 11.89, 47.03], [-5.33, 7.99, 47.21], [0.06, 8.32, 47.1], [0.32, 4.31, 47.36], [3.22, 5.98, 46.97], [3.1, 10.04, 46.82], [0.8, 6.36, 46.85], [-0.2, 2.39, 46.74], [1.74, 11.76, 45.86], [4.01, 8.0, 46.33], [-1.43, 12.01, 45.88], [1.57, 8.86, 45.71], [-1.39, 5.16, 45.75], [-4.11, 8.34, 45.6], [1.19, 4.13, 45.32], [-0.99, 8.06, 45.4], [2.76, 6.27, 44.75], [3.65, 10.18, 44.67], [0.2, 6.23, 44.72], [0.31, 2.29, 44.58], [2.95, 8.2, 44.27], [-2.66, 4.35, 44.24], [2.96, 4.3, 44.2], [-2.61, 8.14, 44.19], [0.24, 10.02, 43.91], [0.08, 13.99, 43.81], [-2.18, 10.11, 43.78], [-3.21, 6.24, 43.73], [4.51, 7.87, 42.93], [1.49, 11.54, 42.9], [1.45, 8.45, 42.91], [-1.18, 12.56, 42.86], [-3.98, 8.68, 42.61], [-1.36, 4.57, 42.56], [-1.32, 7.67, 42.57], [1.71, 4.0, 42.54], [-0.35, 10.1, 41.68], [0.7, 13.97, 41.68], [-2.73, 10.13, 41.61], [-2.54, 6.17, 41.59], [0.17, 12.03, 41.26], [0.17, 0.42, 41.25], [0.17, 8.16, 41.24], [0.17, 4.29, 41.23], [3.08, 6.16, 40.89], [2.88, 10.13, 40.88], [0.69, 6.23, 40.81], [-0.35, 2.36, 40.81], [1.7, 11.75, 39.94], [4.3, 7.67, 39.91], [-1.36, 12.32, 39.92], [1.62, 8.69, 39.87], [-1.18, 4.8, 39.62], [-4.17, 8.45, 39.57], [1.49, 3.8, 39.59], [-1.1, 7.87, 39.56], [2.46, 6.23, 38.69], [3.5, 10.1, 38.69], [0.08, 6.26, 38.62], [0.27, 2.3, 38.61], [2.98, 8.16, 38.27], [-2.64, 4.29, 38.26], [2.97, 4.29, 38.25], [-2.64, 8.16, 38.25], [0.27, 10.04, 37.91], [0.08, 14.01, 37.89], [-2.11, 10.1, 37.82], [-3.15, 6.23, 37.82], [4.51, 7.87, 36.96], [1.49, 11.54, 36.93], [1.45, 8.45, 36.94], [-1.18, 12.56, 36.89], [-3.98, 8.68, 36.64], [-1.36, 4.57, 36.59], [-1.32, 7.67, 36.6], [1.71, 4.0, 36.57], [-0.35, 10.1, 35.71], [0.7, 13.97, 35.71], [-2.73, 10.13, 35.64], [-2.54, 6.17, 35.63], [0.17, 12.03, 35.29], [0.17, 0.42, 35.28], [0.17, 8.16, 35.27], [0.17, 4.29, 35.26], [3.08, 6.16, 34.93], [2.88, 10.13, 34.91], [0.69, 6.23, 34.84], [-0.35, 2.36, 34.84], [1.7, 11.75, 33.97], [4.3, 7.67, 33.94], [-1.36, 12.32, 33.95], [1.62, 8.69, 33.9], [-1.13, 4.73, 33.57], [-4.04, 8.49, 33.76], [1.54, 3.79, 33.7], [-1.0, 7.91, 33.52], [2.48, 6.23, 32.67], [3.37, 10.11, 32.7], [0.17, 6.25, 32.61], [0.28, 2.33, 32.62], [3.0, 8.17, 32.33], [-2.63, 4.31, 32.32], [2.89, 4.28, 32.3], [-2.65, 8.15, 32.37], [0.2, 10.06, 32.13], [0.39, 13.98, 31.82], [-2.07, 10.1, 32.07], [-3.12, 6.23, 32.08], [4.11, 8.58, 30.5], [1.07, 11.95, 31.2], [1.28, 8.33, 31.19], [-1.78, 12.24, 30.4], [-4.33, 8.39, 31.01], [-1.66, 4.06, 30.4], [-1.64, 7.93, 30.33], [1.24, 3.73, 30.96], [-0.19, 10.07, 29.89], [0.29, 14.04, 29.68], [-2.65, 10.12, 29.87], [-2.81, 6.35, 29.19], [-0.14, 12.0, 29.1], [-5.45, 8.33, 29.29], [0.16, 8.04, 29.41], [0.09, 4.29, 29.25], [2.86, 6.28, 29.13], [2.74, 10.15, 29.74], [0.49, 6.14, 29.75], [0.06, 2.39, 28.18], [1.59, 12.28, 28.08], [1.68, 7.62, 27.69], [1.87, 4.5, 28.14], [-0.87, 7.74, 27.5]], "largest_force_eV_per_A": 0.069}, "notes_on_the_results": {"warnings": ["Si₃N₄'s bare levels, and so the dipole, are those of its partly filled plane, and may be far from a real surface's. So may the line-up, where the crystals hardly bond.", "In the slab of BiScO₃, the elements' potentials have shifted from the bulk's by amounts that differ by 0.48 eV, and their mean places its edges.", "The joined cell has rearranged, moving an atom of N in Si₃N₄ by 2.3 Å and an atom of O in BiScO₃ by 2.7 Å, and another search could end elsewhere.", "The crystals have begun to react or mix, and the values include that. These atoms have lost at least half of their shortest bonds to their own crystal, and are bonded to the other: 1 O of BiScO₃ (from Bi to Si).", "Alone, the slab of Si₃N₄ has rearranged, moving an atom of N by 1.2 Å. Its bare levels are that slab's, and the work is measured against it.", "Alone, the slab of BiScO₃ has rearranged, moving an atom of Bi by 1.8 Å. Its bare levels are that slab's, and the work is measured against it."]}, "run_times": ["structure search with the learned potential PET-MAD and D3 (308 atoms): 1,611 s on 16 vCPUs (AMD EPYC).", "r²SCAN+rVV10 potentials and edges of a bulk crystal in our DFT code, 2 runs (20 to 28 atoms): 8 to 12 s each on 16 vCPUs (AMD EPYC).", "HSE06 band edges of a bulk crystal in our DFT code (28 atoms): 12 s on 16 vCPUs (AMD EPYC).", "HSE06 band edges of a bulk crystal in our DFT code (20 atoms): 8 s on 60 vCPUs (AMD EPYC).", "r²SCAN+rVV10 relaxation of a slab in our DFT code, 5 runs (140 to 308 atoms): 89 to 1,190 s each on 16 vCPUs (AMD EPYC, Intel Xeon).", "r²SCAN+rVV10 single point of a slab in our DFT code, 2 runs (308 atoms): 626 to 886 s each on 60 vCPUs (Intel Xeon).", "r²SCAN+rVV10 single point of a slab in our DFT code, 3 runs (140 to 168 atoms): 148 to 226 s each on 16 vCPUs (AMD EPYC, Intel Xeon)."]}